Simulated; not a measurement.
{"formula": "Sr3AtO6", "space_group": "R-3", "property": "Bader charges", "method": {"name": "r²SCAN, with Bader's analysis of the density", "program": "our DFT code", "known_error": "In our tests on over 100 crystals, our DFT code's and VASP's mean charges of an element differed by 0.01 e in the median, and by about 0.3 e at most, in perchlorates, where our DFT code's match a calculation with all the electrons."}, "notes": ["A Bader charge is not an oxidation state: in a salt it's usually smaller, and in an alloy it also counts how the atoms share the space.", "Our own script averages the atoms' charges, and gives any maximum of the density on a bond between two like atoms of a non-metal or metalloid to those atoms.", "Electrons between the atoms, as in an electride, count as an atom's unless the density has a maximum there.", "The values leave out spin–orbit coupling.", "The remaining notes are on the crystal's structure and ground state.", "Nearly all the compounds of At from which the hull is built are copies of like elements' compounds, so a missing competing phase is likelier than usual.", "Spin–orbit coupling, left out unless a result names it, is strong in At. In our r²SCAN tests it raised four astatides' formation energies by 0.2 eV per At atom, lowered KAtF₄'s by as much, and narrowed the astatides' gaps by up to 0.9 eV.", "Without a U, r²SCAN can turn an insulating oxide or halide with moments into a metal.", "r²SCAN can give a metal moments that are too large, or that the real one lacks, and can choose the wrong order."], "caution": "The crystal's structure or ground state is in some doubt; see the notes after the results.", "structure": {"cell": {"a": 10.112, "c": 11.844}, "sites": [["Sr", "18f", 0.0385, 0.2684, 0.2086], ["At", "3a", 0, 0, 0], ["At", "3b", 0, 0, 0.5], ["O", "18f", 0.0259, 0.1769, 0.8936], ["O", "18f", 0.0282, 0.1889, 0.4058]], "relaxed_in": "r²SCAN", "starting_structure": "a guess, made by putting other elements into another crystal's structure, with its cell estimated from like compounds, by learned potentials and a fit to DFT's volumes"}, "values": {"mean_charges_e": {"Sr": 1.62, "At": 2.92, "O": -1.3}, "mean_basin_volumes_Å3": {"Sr": 18.0, "At": 13.4, "O": 17.9}}, "ground_state": {"method": "r²SCAN", "program": "our DFT code", "energy_above_hull_meV_per_atom": 0, "magnetic_order": "ferromagnetic", "kind_of_order_is_decided_in_this_method": false}, "notes_on_the_results": {"notes": ["The remaining notes are on the crystal's structure and ground state.", "The magnetic order is undecided, since the lowest states are too close to rank with confidence."]}, "run_times": {"this_property": ["Our DFT code, r²SCAN single point with Bader charges (20 atoms, 250 k-points, spin-polarised): 51 s on 16 vCPUs (Intel Xeon)."]}}